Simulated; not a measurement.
{"film": "amorphous In–Ga–Mg oxide (In:Ga:Mg = 1:1:1)", "defect": "an oxygen vacancy", "series": "Oxygen vacancies in amorphous In–Ga–Mg oxide (In:Ga:Mg = 1:1:1), from site to site", "method": "Plane-wave PAW DFT in our DFT code, at the one k-point (¼, ¼, ¼) and at the film's own fixed lattice. r²SCAN found the structures, with the middle of a smooth cutoff at 330 eV in the searches and then at 540 eV. HSE06, DD-PBE0 and HISS are single points at those structures, at 510 eV. DD-PBE0 has 1/ε∞ = 0.3 of exact exchange, by the film's calculated ε∞, and HISS is a double range-separated hybrid. An even number of electrons was relaxed without spin, and then tested for a lower magnetic state in r²SCAN, but in the hybrids only at saddles with a narrow gap. \"HSE06, relaxed\" is no single point, but has each structure converged again in HSE06. At each charge DFT relaxed starting structures about the site, and for a full shell that stayed there a learned potential proposed more. The lowest form at the site was taken, which needn't be the lowest in the cell. Where hops were searched, it then settled, step by step, into any lower minimum that it reaches with its electrons kept, either over less than 0.2 eV or, if that minimum is no hop away, by a way no higher than its lowest hop. Values are for the settled form unless they say otherwise. A vacancy lies at that O site of the perfect film which is left over when all O are matched to those by the least movement, so it can move while trapped electrons stay on some of the same metals. An ionised one often settles at another site, and its main level then includes that move. Annealing, which wasn't done, would let an ionised one find lower sites and the glass close up further about it, and so raise its levels. Where no other start held two electrons, some moved metals or an O by 1 to 3 Å to make room for them, and how fast such a form arises is unknown. A hop moves an O or H by over 1.5 Å to another site, or changes what an H is bonded to. It keeps any trapped electrons at every minimum and saddle on its way, and in r²SCAN has a barrier back of at least 0.15 eV. Its barrier is r²SCAN's highest saddle over the start, with no zero-point energy or correction for images. Where it has several, those within 0.1 eV of that one were tested too, and some lower ones, as where its prefactor is large. Its rate adds the waiting time over any of them that lengthens the wait by a quarter or more in some method. An untested one may still be the slowest. A rate is along that one way, and counts no time in any minimum but the start. A hop's end may fall further. A single hop may be undone, so these aren't the activation energies of diffusion. Climbing-image nudged elastic bands (NEBs) ran towards the likeliest neighbouring minima. A saddle was sought at each hump, and any that converged was relaxed down both sides, until saddles, or NEBs with no hump, joined the two ends, or a few rounds had run. The lowest hops found are given, with each sort of end in turn. Rates are from harmonic transition-state theory with quantum modes and no thermal expansion, times Skodje and Truhlar's tunnelling factor for a parabolic barrier. A prefactor is one saddle's rate divided by exp(−barrier/kT), so it includes the zero-point energy, which the barrier leaves out. Every method's rate has r²SCAN's prefactor, in which any other mode within 15 cm⁻¹ of zero counts as 15. The modes are the whole cell's, at the lower cutoff. Structures and charges are r²SCAN's. A metal counts as bonded to O and to H within 2.65 and 2.45 Å for In, 2.35 and 2.2 Å for Ga and 2.65 and 2.45 Å for Mg. A bond to O is broken or made if it passes that by 0.15 Å on both sides. Coordinates are in Å from the O, the vacant site, the H or the middle of two H.", "film's_making": "The film is modelled by 6 cubic and periodic cells of 154 atoms, with no surface and no hydrogen of their own. They're fully oxidised (In at +3, Ga at +3, Mg at +2), so no cation dopes them, and they have no carriers. A learned potential cooled each from a melt, at 30 K/ps from 1,900 to 700 K, at no pressure. Its cations began mixed at random, and cells so small can't show whether they would separate. r²SCAN relaxed the cells to zero pressure, though a cube keeps a shear stress, mostly of 1 to 2 GPa, and aged them: it put a vacancy (neutral, and +2) or a proton at each O, or a hydride beside each metal atom, relaxed, undid that and relaxed again, and kept forms that were over 0.04 eV lower with no O–O or metal–metal bond. A wider search can still find lower ones. A sputtered or ALD film isn't made so, and its structure may differ.", "known_errors": "A random sample of defects was repeated, across some tens of amorphous oxides of In or Sn with various other cations. At the same structures, 55 r²SCAN barriers differed in VASP by 0.04 eV (root mean square; 5% of their mean). Against the RPA at the same structures, 227 barriers differed by 14% of their mean in r²SCAN, 8% in HSE06, 7% in DD-PBE0 and 18% in HISS (root mean squares). On average r²SCAN's were 7% lower, and HISS's 7% higher. The following tests are of the same methods in amorphous In–Ga–Zn oxides, and not in this film. At 34 sites r²SCAN's search was repeated with twice the effort and another seed. Of their 50 lowest barriers, 37 stayed within 0.05 eV. The rest moved by a median of 24%, and three several-fold, mostly as the defect began in another form. At the full cutoff and with opposite finite differences, 12 hops' r²SCAN prefactors moved by 0.08 of a decade (root mean square; 20%), but the harmonic approximation itself wasn't tested. Converged again in cells eight times as large, in r²SCAN at the lower cutoff, 61 barriers moved by 0.10 eV (root mean square; 12% of their mean), and most where the defect rearranges the film widely. Nine more had saddles whose filled level lay over r²SCAN's conduction edge or within 0.3 eV of it, and at least four of those ionised. Even with their electrons kept at the defect, the nine fell by 25% on average (17% in HSE06 at those structures), and two by over 75%. ", "lab_check": "Nothing that this method gives for defects in this film has been checked against measurements. Against six measured amorphous oxides with Sn or Mg, HSE06's gaps were on average 31% too narrow, and HISS's and DD-PBE0's 12 and 15% off (root mean squares). What follows is of the same method in oxides of In, Ga and Zn alone. We found no measured barrier or rate that is known to be this defect's, so these values are unchecked. Models of films' anneals and transistors' drift that were built on like calculations have missed their tests against measurements.", "cell": {"atoms": "In22 Ga22 Mg22 O88", "side_Å": 12.42, "film's_density_g/cm³": 5.2}, "site": "cell 6, site 146 (InGa2Mg), an O that was chosen at random, apart from its cell's others", "charges": [{"charge": "+2", "start": {"vacant_O_site_in_the_perfect_film": {"its_metals_(and_how_many_O_each_has)": "Ga at 1.98 Å (6 O), Ga at 2.06 Å (6 O), Mg at 2.15 Å (5 O), In at 2.25 Å (6 O)", "Bader_charge_e": -1.41, "electron's_potential_energy_over_the_mean_at_O_eV": 0.35}}, "search": "13 relaxations at neighbouring places, 39 NEBs and 38 saddles", "hops": [{"hop": "the vacancy moves", "saddles_on_the_way": 3, "at_the_highest": "a rearrangement on the way", "film's_change": {"furthest_move": "O by 2.38 Å", "move_over_0.5_Å": "7 O, 1 Mg and 2 In", "bonds_broken": "4 In–O and 3 Mg–O", "bonds_made": "2 In–O, 3 Ga–O and 3 Mg–O"}, "saddle": {"its_unstable_mode_moves_most": "O", "moving_O's_metals": "Ga at 1.86 Å (5 O), In at 2.12 Å (5 O), In at 2.34 Å (5 O), Mg at 2.50 Å (5 O)", "atoms_within_3.5_Å_of_the_moving_O_xyz": "O 0.00 0.00 0.00; Ga 0.79 -1.31 -1.07; In -0.97 1.82 -0.48; In -0.35 -0.90 2.13; Mg -1.90 -1.51 -0.62; O -0.30 -2.59 -0.12; O -2.64 0.52 0.07; Mg 1.42 1.95 1.64; O 0.57 2.24 -1.83; O 0.03 1.11 2.79; O 1.53 -1.74 1.94; O 2.02 0.06 -2.33; O 2.47 -1.85 -0.45; O -0.31 3.14 0.92; Ga 3.08 -0.66 1.01", "imaginary_wavenumber_cm⁻¹": 100}, "end": {"metals_about_the_emptied_site": "In2GaMg"}, "end_over_the_start_eV": {"r²SCAN": -0.01, "HSE06": 0.04, "DD-PBE0": 0.06, "HISS": 0.1, "HSE06, relaxed": 0.03}, "barrier_eV": {"r²SCAN": 0.63, "HSE06": 0.73, "DD-PBE0": 0.78, "HISS": 0.84, "HSE06, relaxed": 0.73}, "barrier's_range_across_methods": {"eV": 0.21, "percent_of_their_mean": 28}, "zero-point_change_eV": -0.07, "other_saddles_that_slow_it": [{"over_r²SCAN's_highest_eV": {"r²SCAN": -0.04, "HSE06": -0.18, "DD-PBE0": -0.24, "HISS": -0.35}, "imaginary_wavenumber_cm⁻¹": 86, "zero-point_change_eV": 0.01, "prefactor_THz": {"100 °C": 2.2, "250 °C": 2.4, "400 °C": 2.6}}], "rates": {"100 °C": {"prefactor_THz": 87.0, "log10_of_the_rate_per_second": {"r²SCAN": 4.3, "HSE06": 4.0, "DD-PBE0": 3.4, "HISS": 2.6, "HSE06, relaxed": 4.1}, "range_in_decades": 1.7}, "250 °C": {"prefactor_THz": 68.0, "log10_of_the_rate_per_second": {"r²SCAN": 6.6, "HSE06": 6.6, "DD-PBE0": 6.3, "HISS": 5.7, "HSE06, relaxed": 6.7}, "range_in_decades": 0.9}, "400 °C": {"prefactor_THz": 61.0, "log10_of_the_rate_per_second": {"r²SCAN": 7.9, "HSE06": 8.0, "DD-PBE0": 7.8, "HISS": 7.5, "HSE06, relaxed": 8.0}, "range_in_decades": 0.6}}, "notes": ["Its rates count the other saddle given too, while the barrier and the prefactor beside them are those of r²SCAN's highest alone. A height over it is from single points at both saddles, as the search left them, with spin tested only at a narrow gap. Relaxed HSE06 takes HSE06's."]}, {"hop": "the vacancy moves", "saddles_on_the_way": 2, "film's_change": {"furthest_move": "O by 2.06 Å", "move_over_0.5_Å": "7 O, 1 Mg and 1 In", "bonds_broken": "2 In–O and 3 Mg–O", "bonds_made": "2 In–O, 2 Ga–O and 2 Mg–O"}, "saddle": {"its_unstable_mode_moves_most": "O", "moving_O's_metals": "Ga at 1.81 Å (5 O), In at 2.03 Å (5 O), Ga at 2.10 Å (5 O)", "atoms_within_3.5_Å_of_the_moving_O_xyz": "O 0.00 0.00 0.00; Ga 1.27 -0.48 -1.20; In -0.66 0.05 1.92; Ga -1.53 0.89 -1.14; O 0.04 0.98 -2.19; O -2.33 0.79 0.62; Mg 1.09 2.28 -0.99; O 0.90 -1.35 2.43; O 2.47 -1.55 -0.05; O 2.59 0.87 -1.33; O 0.87 -1.64 -2.58; Ga 1.32 -2.71 1.24; O -2.47 -0.40 -2.10; Mg -1.00 -1.29 -3.06; O -2.16 -1.43 2.32; O 0.08 1.41 3.19", "imaginary_wavenumber_cm⁻¹": 123}, "end": {"metals_about_the_emptied_site": "In2GaMg"}, "end_over_the_start_eV": {"r²SCAN": -0.11, "HSE06": -0.01, "DD-PBE0": 0.05, "HISS": 0.16, "HSE06, relaxed": 0.0}, "barrier_eV": {"r²SCAN": 0.73, "HSE06": 0.72, "DD-PBE0": 0.73, "HISS": 0.76, "HSE06, relaxed": 0.73}, "barrier's_range_across_methods": {"eV": 0.04, "percent_of_their_mean": 5}, "zero-point_change_eV": -0.03, "rates": {"100 °C": {"prefactor_THz": 27.0, "log10_of_the_rate_per_second": {"r²SCAN": 3.6, "HSE06": 3.7, "DD-PBE0": 3.5, "HISS": 3.2, "HSE06, relaxed": 3.6}, "range_in_decades": 0.5}, "250 °C": {"prefactor_THz": 27.0, "log10_of_the_rate_per_second": {"r²SCAN": 6.4, "HSE06": 6.5, "DD-PBE0": 6.4, "HISS": 6.1, "HSE06, relaxed": 6.4}, "range_in_decades": 0.4}, "400 °C": {"prefactor_THz": 26.0, "log10_of_the_rate_per_second": {"r²SCAN": 8.0, "HSE06": 8.0, "DD-PBE0": 7.9, "HISS": 7.7, "HSE06, relaxed": 8.0}, "range_in_decades": 0.3}}}, {"hop": "the vacancy moves", "saddles_on_the_way": 5, "film's_change": {"furthest_move": "O by 3.26 Å", "move_over_0.5_Å": "6 O, 1 Mg and 1 In", "bonds_broken": "4 In–O, 1 Ga–O and 3 Mg–O", "bonds_made": "4 In–O, 3 Ga–O and 3 Mg–O"}, "saddle": {"its_unstable_mode_moves_most": "O", "moving_O's_metals": "Ga at 1.81 Å (5 O), Mg at 1.86 Å (4 O), In at 2.13 Å (5 O)", "atoms_within_3.5_Å_of_the_moving_O_xyz": "O 0.00 0.00 0.00; Ga 1.73 -0.40 -0.38; Mg -1.69 -0.77 -0.12; In -0.36 2.08 0.30; O 2.20 0.63 1.21; O -2.17 1.04 0.98; O 1.10 -1.71 -1.93; O 1.09 2.63 -1.09; In 0.16 -0.56 3.14; O 2.66 0.57 -1.72; O -2.20 -1.50 -1.90; Ga 1.42 1.67 -2.67; O 3.06 -1.67 -0.01", "imaginary_wavenumber_cm⁻¹": 46}, "end": {"metals_about_the_emptied_site": "InGaMg2"}, "end_over_the_start_eV": {"r²SCAN": 0.38, "HSE06": 0.48, "DD-PBE0": 0.5, "HISS": 0.57, "HSE06, relaxed": 0.48}, "barrier_eV": {"r²SCAN": 1.04, "HSE06": 1.04, "DD-PBE0": 1.03, "HISS": 1.01, "HSE06, relaxed": 1.04}, "barrier's_range_across_methods": {"eV": 0.02, "percent_of_their_mean": 2}, "zero-point_change_eV": 0.0, "other_saddles_that_slow_it": [{"over_r²SCAN's_highest_eV": {"r²SCAN": -0.01, "HSE06": 0.0, "DD-PBE0": 0.0, "HISS": 0.01}, "imaginary_wavenumber_cm⁻¹": 64, "zero-point_change_eV": -0.01, "prefactor_THz": {"100 °C": 7.2, "250 °C": 7.8, "400 °C": 8.1}}], "rates": {"100 °C": {"prefactor_THz": 1.9, "log10_of_the_rate_per_second": {"r²SCAN": -1.8, "HSE06": -1.8, "DD-PBE0": -1.7, "HISS": -1.5, "HSE06, relaxed": -1.8}, "range_in_decades": 0.3}, "250 °C": {"prefactor_THz": 2.0, "log10_of_the_rate_per_second": {"r²SCAN": 2.2, "HSE06": 2.2, "DD-PBE0": 2.3, "HISS": 2.4, "HSE06, relaxed": 2.2}, "range_in_decades": 0.2}, "400 °C": {"prefactor_THz": 2.1, "log10_of_the_rate_per_second": {"r²SCAN": 4.5, "HSE06": 4.5, "DD-PBE0": 4.5, "HISS": 4.6, "HSE06, relaxed": 4.5}, "range_in_decades": 0.2}}, "notes": ["Its rates count the other saddle given too, while the barrier and the prefactor beside them are those of r²SCAN's highest alone. A height over it is from single points at both saddles, as the search left them, with spin tested only at a narrow gap. Relaxed HSE06 takes HSE06's."]}]}, {"charge": "0", "start": {"vacant_O_site_in_the_perfect_film": {"its_metals_(and_how_many_O_each_has)": "Ga at 1.98 Å (6 O), Ga at 2.06 Å (6 O), Mg at 2.15 Å (5 O), In at 2.25 Å (6 O)", "Bader_charge_e": -1.41, "electron's_potential_energy_over_the_mean_at_O_eV": 0.35}, "trapped_electrons": {"of_the_highest_filled_level": "Ga with 3 O has 23% (and gains 0.81 e), In with 5 O has 12% (and gains 0.35 e)", "closest_of_those_metals": "Ga–In at 2.69 Å, against 3.86 in the perfect film"}}, "search": "14 relaxations at neighbouring places, 13 NEBs and 18 saddles", "ionising": "It can give electrons to the conduction band. In r²SCAN the lowest such way found has its top 0.54 eV over the start. That is only an upper bound, and has no rate, since the band lies well over its true edge at this k-point.", "hops": "None with a converged saddle and its electrons trapped all the way was found within about 3.5 eV, which doesn't show that there is none.", "notes": ["The search went on past any minimum in which its electrons stayed on the same two metals, or in the same lone pair of a Sn, Sb or Ge, and counted that as its own site."]}], "note_on_the_runs": "A run of rough relaxations has up to four, with the time of all and the steps of the longest.", "run_times": ["rough r²SCAN relaxations of a search, in our DFT code, 8 runs (153 atoms): 140 to 1,216 s each on 4 vCPUs (AMD EPYC, Intel Xeon).", "rough r²SCAN bands, with their saddles and descents, in our DFT code, 52 runs (153 atoms): 148 to 3,150 s each on 4 vCPUs (AMD EPYC, Intel Xeon).", "r²SCAN saddle search and single point, in our DFT code, 4 runs (153 atoms): 204 to 496 s each on 8 vCPUs (AMD EPYC, Intel Xeon).", "single points in HSE06, DD-PBE0, HISS, with the search for lower states, in our DFT code, 6 runs (153 atoms): 36 to 53 s each on one H100.", "HSE06 saddle search and single point, in our DFT code, 3 runs (153 atoms): 29 to 36 s each on one H100.", "r²SCAN relaxation and single point, in our DFT code, 3 runs (153 atoms): 180 to 414 s each on 8 vCPUs (AMD EPYC, Intel Xeon).", "HSE06 relaxation and single point, in our DFT code, 3 runs (153 atoms): 22 to 31 s each on one H100.", "the whole cell's rough r²SCAN force constants, by finite differences, in our DFT code, 7 runs (153 atoms): 147 to 175 s each on one H100.", "single points in r²SCAN, HSE06, DD-PBE0, HISS, with the search for lower states, in our DFT code, 5 runs (153 atoms): 37 to 43 s each on one H100."]}